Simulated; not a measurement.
{"material": "Fm-3m NaCl(100) on Fm-3m CaF₂(111)", "family": "junctions of semiconductors and insulators", "design": {"substrate": "CaF2", "film": "NaCl", "fit": 1}, "method": "One abrupt interface between two stoichiometric slabs in vacuum, at 0 K, with the film strained to the substrate. Indices are on the axes of each space group's standard setting. Each crystal was relaxed beforehand in r²SCAN+rVV10 in VASP. The learned potential PET-MAD ranked its faces and endings, and with D3 chose the arrangement, and but for magnetic metals and some other magnets set the film's thinning and inner displacements and each slab's far face, which DFT holds as they are. r²SCAN+rVV10 in our DFT code (PAW, 480 eV, dipole correction) relaxed up to 6 Å on each side of the interface, and the same atoms of each slab alone, for up to three pairs of endings. The values are those of the pair with the highest work of separation less the cost of its two cuts, which is the potential's less what the bare slabs gain in DFT. Band edges are those of the unstrained bulk crystals in HSE06, plus any spin–orbit shift from r²SCAN in VASP, lined up by the atoms' potentials in each slab's middle, and followed to the interface along any field there.", "check_against_measurements": {"summary": "The valence offsets were compared with published measurements on 103 pairs, whatever face was measured, and the conduction offsets on 40, many of them derived from measured gaps. They were 0.91 and 0.93 eV off (root mean square). Half of the valence offsets were within 0.38 eV, but 19 missed by over 1 eV, and the worst by 3.9 eV. Sorted afterwards, those with a face that is said to be made neutral by a partly filled plane, or with a warning of a field, did no better than predicting no change, and those with a gap of over 6 eV were about 1.2 eV off. The work and the dipole are unchecked. About a fifth of the library was added after this comparison: most of its magnets, ordered alloys and semimetals, every crystal of over 24 atoms, and those with Pr, Nd or a noble gas.", "properties": {"valence offset": {"bar": "missed, with a mean error in a change of 0.92 eV, against a bar of 0.35 and 1.76 for predicting no change", "least_change_taken_as_resolved": "0.95 eV"}, "conduction offset": {"bar": "missed, with a mean error in a change of 0.70 eV, against a bar of 0.35 and 1.42 for predicting no change", "least_change_taken_as_resolved": "0.95 eV"}}}, "known_limit": "Our DFT code often warns that a k-mesh, which is shifted off Γ, lacks the crystal's symmetry. For 107 bulk crystals with that warning, the HSE06 gaps were within 0.1 eV of VASP's. Its effect on the slabs is untested.", "warnings": ["Nothing tests how far the two crystals would react in time, or whether this interface could be grown. Other faces, endings or oxygen contents can give very different values."], "substrate": {"formula": "CaF2", "space_group": "Fm-3m", "lattice_lengths_A": [5.427, 5.427, 5.427], "face": "(111)", "cells_in_the_ending": 1, "outer_planes_before_relaxing": "F, Ca at 0.8 Å, F at 1.6 Å", "on_the_relaxed_bare_face": "each element's outermost atom lies at a depth of 0.0 Å for F and 0.8 Å for Ca", "hse06_gap_eV": 9.49, "r2scan_rvv10_gap_without_spin_orbit_coupling_eV": 7.94, "spin_orbit_coupling_included": false, "bare_ionisation_energy_eV": 9.65, "bare_electron_affinity_eV": 0.16}, "film": {"formula": "NaCl", "space_group": "Fm-3m", "lattice_lengths_A": [5.551, 5.551, 5.551], "face": "(100)", "cells_in_the_ending": 1, "outer_planes_before_relaxing": "NaCl, NaCl at 2.8 Å", "on_the_relaxed_bare_face": "each element's outermost atom lies at a depth of 0.0 Å for Cl and 0.1 Å for Na", "note": "The lattice lengths are the unstrained crystal's, and the bare levels the strained film's.", "hse06_gap_eV": 6.69, "r2scan_rvv10_gap_without_spin_orbit_coupling_eV": 6.02, "spin_orbit_coupling_included": false, "bare_ionisation_energy_eV": 7.56, "bare_electron_affinity_eV": 0.88}, "fit": "5 cells of NaCl(100) on 6 of CaF₂(111), with [011] along [10-1], in 76.5 Å² and 178 atoms; the film is strained by +1.6% and −2.2% in the plane and +0.4% along its normal", "values": {"valence_offset_eV": 2.46, "conduction_offset_eV": -0.35, "work_of_separation_J_per_m2": 0.24, "shortest_distance_across_A": 2.46, "interface_dipole_eV": 0.37, "alignment": "straddling (type I), with the lower conduction edge in NaCl and the higher valence edge in NaCl"}, "standard_errors": {}, "definitions": {"valence_offset_eV": "The film's valence edge less the substrate's.", "conduction_offset_eV": "The film's conduction edge less the substrate's.", "work_of_separation_J_per_m2": "The energy to part the interface into two relaxed slabs, with the film still strained.", "shortest_distance_across_A": "The shortest distance between an atom of the substrate and one of the film.", "interface_dipole_eV": "How far joining raises the film's levels against the substrate's, from where a common vacuum level puts them."}, "search": ["the learned potential PET-MAD, with D3's dispersion, relaxed 32 placings, and has a work of separation of 0.32 J/m² for this one", "CaF₂ ends, before relaxing and in one cell of its face, in F, Ca at 0.8 Å, F at 1.6 Å", "NaCl ends, before relaxing and in one cell of its face, in NaCl, NaCl at 2.8 Å"], "other_endings": [], "bonding": "shortest distance across 2.46 Å (Na–F, the film's atom first); contacts within 1.17 times their covalent radii and 0.7 Å of both atoms' shortest: Na–F 5.2 per nm² at 2.46–2.57 Å, Cl–Ca 1.3 per nm² at 3.22 Å, Na–Ca 1.3 per nm² at 3.72 Å", "structure": {"cell_A": [[3.837, 0.0, 0.0], [0.0, 19.94, 0.0], [0.0, 0.0, 50.4]], "symbols": "F Ca F F Ca F F Ca F F Ca F F Ca F F Ca F F Ca F F Ca F F Ca F F Ca F F Ca F F Ca F F Ca F F Ca F F Ca F F Ca F F Ca F F Ca F F Ca F F Ca F F Ca F F Ca F F Ca F F Ca F F Ca F F Ca F F Ca F F Ca F F Ca F F Ca F F Ca F F Ca F F Ca F F Ca F F Ca F F Ca F Na Cl Na Cl Na Cl Na Cl Na Cl Na Cl Na Cl Na Cl Na Cl Na Cl Na Cl Na Cl Na Cl Na Cl Na Cl Na Cl Na Cl Na Cl Na Cl Na Cl Na Cl Na Cl Na Cl Na Cl Na Cl Na Cl Na Cl Na Cl Na Cl Na Cl Na Cl Na Cl Na Cl Na Cl Na Cl", "substrate_atoms": 108, "positions_from_the_learned_potential_A": [[0.0, 0.0, 6.95], [1.92, 1.11, 7.76], [0.0, 2.22, 8.55], [1.92, 1.11, 10.09], [3.83, 2.21, 10.88], [0.0, 19.94, 11.67], [0.0, 2.22, 13.24], [0.0, 0.0, 14.02], [1.92, 1.11, 14.8], [0.0, 0.0, 16.37], [1.92, 1.11, 17.15], [0.0, 2.22, 17.94], [1.93, 1.08, 19.49], [0.0, 2.2, 20.21], [0.02, 19.93, 21.04], [3.83, 2.24, 22.48], [3.81, 0.1, 23.36], [1.85, 1.23, 24.05], [1.92, 3.33, 6.95], [0.0, 4.43, 7.76], [1.92, 5.54, 8.55], [0.0, 4.43, 10.09], [1.92, 5.54, 10.88], [1.92, 3.32, 11.67], [1.92, 5.54, 13.24], [1.92, 3.32, 14.02], [0.0, 4.43, 14.8], [1.92, 3.32, 16.37], [3.84, 4.43, 17.15], [1.92, 5.54, 17.94], [3.83, 4.46, 19.48], [1.91, 5.56, 20.22], [1.92, 3.33, 20.94], [1.9, 5.53, 22.52], [1.95, 3.34, 23.23], [0.06, 4.34, 24.05], [0.0, 6.65, 6.95], [1.92, 7.75, 7.76], [0.0, 8.86, 8.55], [1.92, 7.75, 10.09], [3.83, 8.86, 10.88], [0.0, 6.64, 11.67], [0.0, 8.86, 13.24], [3.84, 6.65, 14.02], [1.92, 7.75, 14.8], [3.84, 6.65, 16.37], [1.92, 7.75, 17.15], [0.0, 8.86, 17.94], [1.92, 7.8, 19.52], [0.0, 8.88, 20.31], [3.82, 6.67, 21.04], [0.0, 8.79, 22.71], [3.77, 6.55, 23.35], [1.79, 7.51, 24.3], [1.92, 9.97, 6.95], [0.0, 11.08, 7.76], [1.92, 12.19, 8.55], [0.0, 11.08, 10.09], [1.92, 12.18, 10.88], [1.92, 9.97, 11.67], [1.92, 12.19, 13.24], [1.92, 9.97, 14.02], [0.0, 11.08, 14.8], [1.92, 9.97, 16.37], [3.84, 11.08, 17.15], [1.92, 12.19, 17.94], [0.0, 11.1, 19.57], [1.92, 12.19, 20.37], [1.92, 9.97, 21.19], [1.94, 12.17, 22.79], [1.98, 9.87, 23.53], [0.14, 10.98, 24.36], [0.0, 13.3, 6.95], [1.92, 14.4, 7.76], [0.0, 15.51, 8.55], [1.92, 14.4, 10.09], [3.83, 15.51, 10.88], [0.0, 13.29, 11.67], [0.0, 15.51, 13.24], [3.84, 13.29, 14.02], [1.92, 14.4, 14.8], [3.84, 13.29, 16.37], [1.92, 14.4, 17.15], [0.0, 15.51, 17.94], [1.92, 14.38, 19.57], [3.83, 15.5, 20.36], [0.0, 13.3, 21.22], [3.8, 15.57, 22.77], [3.79, 13.29, 23.57], [1.75, 14.51, 24.38], [1.92, 16.62, 6.95], [0.0, 17.72, 7.76], [1.92, 18.83, 8.55], [0.0, 17.72, 10.09], [1.92, 18.83, 10.88], [1.92, 16.61, 11.67], [1.92, 18.83, 13.24], [1.92, 16.62, 14.02], [0.0, 17.72, 14.8], [1.92, 16.62, 16.37], [3.84, 17.72, 17.15], [1.92, 18.83, 17.94], [0.0, 17.69, 19.53], [1.93, 18.81, 20.28], [1.9, 16.6, 21.16], [1.97, 18.86, 22.62], [1.95, 16.71, 23.53], [0.17, 17.98, 24.33], [1.0, 14.89, 43.34], [2.92, 16.88, 43.45], [2.93, 16.89, 40.63], [1.0, 14.89, 40.6], [1.0, 18.88, 37.83], [2.92, 16.88, 37.83], [2.92, 16.88, 35.04], [1.0, 18.88, 35.04], [1.0, 18.88, 32.26], [2.92, 16.88, 32.26], [2.9, 16.84, 29.45], [1.0, 18.83, 29.48], [0.91, 18.72, 26.63], [2.77, 16.74, 26.68], [1.0, 10.9, 43.34], [2.92, 12.89, 43.45], [2.93, 12.9, 40.63], [1.0, 10.9, 40.6], [1.0, 14.89, 37.83], [2.92, 12.89, 37.83], [2.92, 12.89, 35.04], [1.0, 14.89, 35.04], [1.0, 14.89, 32.26], [2.92, 12.89, 32.26], [2.91, 12.89, 29.46], [0.98, 14.86, 29.48], [1.0, 14.8, 26.65], [2.94, 12.88, 26.64], [1.0, 6.91, 43.34], [2.92, 8.9, 43.45], [2.93, 8.91, 40.63], [1.0, 6.91, 40.6], [1.0, 10.9, 37.83], [2.92, 8.91, 37.83], [2.92, 8.91, 35.04], [1.0, 10.9, 35.04], [1.0, 10.9, 32.26], [2.92, 8.91, 32.26], [2.91, 8.93, 29.45], [0.99, 10.92, 29.48], [0.92, 10.95, 26.67], [2.9, 9.03, 26.65], [1.0, 2.92, 43.34], [2.92, 4.91, 43.45], [2.93, 4.92, 40.63], [1.0, 2.92, 40.6], [1.0, 6.91, 37.83], [2.92, 4.92, 37.83], [2.92, 4.92, 35.04], [1.0, 6.91, 35.04], [1.0, 6.91, 32.26], [2.92, 4.92, 32.26], [2.91, 4.93, 29.46], [0.98, 6.95, 29.48], [1.07, 7.01, 26.65], [2.85, 4.96, 26.74], [1.0, 18.87, 43.34], [2.92, 0.93, 43.45], [2.93, 0.93, 40.63], [1.0, 18.88, 40.6], [1.0, 2.92, 37.83], [2.92, 0.93, 37.83], [2.92, 0.93, 35.04], [1.0, 2.92, 35.04], [1.0, 2.92, 32.26], [2.92, 0.93, 32.26], [2.92, 0.89, 29.45], [1.0, 2.91, 29.51], [0.96, 2.91, 26.76], [3.02, 0.84, 26.71]], "relaxed_positions_A": [[0.0, 0.0, 6.95], [1.92, 1.11, 7.76], [0.0, 2.22, 8.55], [1.92, 1.11, 10.09], [3.83, 2.21, 10.88], [0.0, 19.94, 11.67], [0.0, 2.22, 13.24], [0.0, 0.0, 14.02], [1.92, 1.11, 14.8], [0.0, 0.0, 16.37], [1.92, 1.11, 17.15], [0.0, 2.22, 17.94], [1.93, 1.08, 19.47], [0.01, 2.2, 20.21], [0.02, 19.93, 21.02], [3.83, 2.24, 22.46], [3.81, 0.1, 23.33], [1.85, 1.21, 24.0], [1.92, 3.33, 6.95], [0.0, 4.43, 7.76], [1.92, 5.54, 8.55], [0.0, 4.43, 10.09], [1.92, 5.54, 10.88], [1.92, 3.32, 11.67], [1.92, 5.54, 13.24], [1.92, 3.32, 14.02], [0.0, 4.43, 14.8], [1.92, 3.32, 16.37], [3.84, 4.43, 17.15], [1.92, 5.54, 17.94], [3.83, 4.45, 19.47], [1.91, 5.56, 20.22], [1.92, 3.33, 20.94], [1.9, 5.53, 22.51], [1.95, 3.33, 23.22], [0.06, 4.35, 24.01], [0.0, 6.65, 6.95], [1.92, 7.75, 7.76], [0.0, 8.86, 8.55], [1.92, 7.75, 10.09], [3.83, 8.86, 10.88], [0.0, 6.64, 11.67], [0.0, 8.86, 13.24], [3.84, 6.65, 14.02], [1.92, 7.75, 14.8], [3.84, 6.65, 16.37], [1.92, 7.75, 17.15], [0.0, 8.86, 17.94], [1.92, 7.8, 19.5], [0.0, 8.88, 20.3], [3.83, 6.66, 21.03], [0.0, 8.8, 22.68], [3.78, 6.55, 23.34], [1.8, 7.54, 24.26], [1.92, 9.97, 6.95], [0.0, 11.08, 7.76], [1.92, 12.19, 8.55], [0.0, 11.08, 10.09], [1.92, 12.18, 10.88], [1.92, 9.97, 11.67], [1.92, 12.19, 13.24], [1.92, 9.97, 14.02], [0.0, 11.08, 14.8], [1.92, 9.97, 16.37], [3.84, 11.08, 17.15], [1.92, 12.19, 17.94], [0.0, 11.1, 19.55], [1.92, 12.19, 20.36], [1.92, 9.97, 21.16], [1.93, 12.17, 22.76], [1.98, 9.87, 23.51], [0.14, 10.99, 24.33], [0.0, 13.3, 6.95], [1.92, 14.4, 7.76], [0.0, 15.51, 8.55], [1.92, 14.4, 10.09], [3.83, 15.51, 10.88], [0.0, 13.29, 11.67], [0.0, 15.51, 13.24], [3.84, 13.29, 14.02], [1.92, 14.4, 14.8], [3.84, 13.29, 16.37], [1.92, 14.4, 17.15], [0.0, 15.51, 17.94], [1.92, 14.38, 19.55], [3.84, 15.51, 20.35], [0.0, 13.3, 21.2], [3.81, 15.57, 22.74], [3.78, 13.28, 23.55], [1.76, 14.5, 24.34], [1.92, 16.62, 6.95], [0.0, 17.72, 7.76], [1.92, 18.83, 8.55], [0.0, 17.72, 10.09], [1.92, 18.83, 10.88], [1.92, 16.61, 11.67], [1.92, 18.83, 13.24], [1.92, 16.62, 14.02], [0.0, 17.72, 14.8], [1.92, 16.62, 16.37], [3.84, 17.72, 17.15], [1.92, 18.83, 17.94], [0.0, 17.69, 19.51], [1.93, 18.81, 20.28], [1.91, 16.6, 21.13], [1.97, 18.85, 22.59], [1.96, 16.7, 23.51], [0.17, 17.97, 24.29], [0.98, 14.87, 43.34], [2.9, 16.87, 43.45], [2.91, 16.87, 40.63], [0.98, 14.88, 40.6], [0.98, 18.86, 37.83], [2.9, 16.87, 37.83], [2.9, 16.87, 35.04], [0.98, 18.86, 35.04], [0.98, 18.86, 32.26], [2.9, 16.87, 32.26], [2.89, 16.84, 29.46], [0.98, 18.82, 29.46], [0.9, 18.72, 26.63], [2.77, 16.75, 26.66], [0.98, 10.89, 43.34], [2.9, 12.88, 43.45], [2.91, 12.89, 40.63], [0.98, 10.89, 40.6], [0.98, 14.88, 37.83], [2.9, 12.88, 37.83], [2.9, 12.88, 35.04], [0.98, 14.88, 35.04], [0.98, 14.88, 32.26], [2.9, 12.88, 32.26], [2.9, 12.89, 29.47], [0.97, 14.85, 29.47], [1.01, 14.8, 26.66], [2.94, 12.88, 26.64], [0.98, 6.9, 43.34], [2.9, 8.89, 43.45], [2.91, 8.9, 40.63], [0.98, 6.9, 40.6], [0.98, 10.89, 37.83], [2.9, 8.89, 37.83], [2.9, 8.89, 35.04], [0.98, 10.89, 35.04], [0.98, 10.89, 32.26], [2.9, 8.89, 32.26], [2.9, 8.93, 29.46], [0.98, 10.91, 29.47], [0.92, 10.95, 26.68], [2.9, 9.02, 26.66], [0.98, 2.91, 43.34], [2.9, 4.9, 43.45], [2.91, 4.91, 40.63], [0.98, 2.91, 40.6], [0.98, 6.9, 37.83], [2.9, 4.91, 37.83], [2.9, 4.91, 35.04], [0.98, 6.9, 35.04], [0.98, 6.9, 32.26], [2.9, 4.91, 32.26], [2.9, 4.93, 29.47], [0.98, 6.94, 29.47], [1.07, 7.01, 26.67], [2.85, 4.96, 26.73], [0.98, 18.86, 43.34], [2.9, 0.92, 43.45], [2.91, 0.92, 40.63], [0.98, 18.86, 40.6], [0.98, 2.91, 37.83], [2.9, 0.92, 37.83], [2.9, 0.92, 35.04], [0.98, 2.91, 35.04], [0.98, 2.91, 32.26], [2.9, 0.92, 32.26], [2.91, 0.88, 29.46], [0.99, 2.91, 29.5], [0.96, 2.92, 26.78], [3.0, 0.85, 26.7]], "largest_force_eV_per_A": 0.07}, "run_times": ["structure search with the learned potential PET-MAD and D3 (178 atoms): 254 s on 16 vCPUs (AMD EPYC).", "r²SCAN+rVV10 potentials and edges of a bulk crystal in our DFT code, 2 runs (2 to 3 atoms): 4 to 9 s each on 16 vCPUs (AMD EPYC, Intel Xeon).", "HSE06 band edges of a bulk crystal in our DFT code, 2 runs (2 to 3 atoms): 5 s each on 16 vCPUs (Intel Xeon).", "r²SCAN+rVV10 relaxation of a slab in our DFT code, 3 runs (70 to 178 atoms): 35 to 583 s each on 16 vCPUs (AMD EPYC).", "r²SCAN+rVV10 single point of a slab in our DFT code, 3 runs (70 to 178 atoms): 31 to 265 s each on 16 vCPUs (AMD EPYC)."]}